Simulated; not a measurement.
{"formula": "Sr2Zr3O8", "space_group": "C2/m", "property": "band gap", "method": {"name": "HSE06, without phonons or spin–orbit coupling, but for the values that name the coupling", "program": "dft"}, "notes": ["HSE06's band edges were sought on its k-mesh, at points where the ground state's bands lie at or near their edges, and where its own levels pointed to a narrower gap. So a place that symmetry doesn't fix is usually taken from those bands, and is only rough.", "Coordinates of k are in the reciprocal axes of the conventional cell."], "structure": {"cell": {"a": 11.857, "b": 6.581, "c": 5.492, "beta": 110.93}, "sites": [["Sr", "4i", 0.2801, 0, 0.842], ["Zr", "2a", 0, 0, 0], ["Zr", "4h", 0, 0.2631, 0.5], ["O", "4i", 0.0966, 0, 0.4079], ["O", "4i", 0.3972, 0, 0.5465], ["O", "8j", 0.1037, 0.2163, 0.8916]], "relaxed_in": "r²SCAN", "starting_structure": "a guess, made by putting other elements into a structure that a learned potential had relaxed, and scaling its cell"}, "values": {"band_gap_eV": 5.51, "gap_type": "indirect", "valence_top_at": "near k = (0, 0.5, 0.5)", "conduction_bottom_at": "zone-boundary point k = (0, 0, 0.5)", "least_direct_gap_eV": 5.69, "least_direct_gap_at": "near k = (0.28, 0.01, −0.49)", "band_gap_with_spin_orbit_eV": 5.51}, "ground_state": {"method": "r²SCAN", "program": "dft", "energy_above_hull_meV_per_atom": 62, "band_gap_eV": 4.43, "magnetic_order": "none"}, "notes_on_the_results": {"notes": ["Spin–orbit coupling doesn't change the gap in r²SCAN on this structure, and so is taken not to change HSE06's."], "on_the_method": {"known_error": "In our tests on crystals other than halides to which it gave 4 to 6 eV, HSE06 missed 14 measured band gaps by 0.4 eV on average, nearly always too narrow, and 28 edges of absorption by as much, either way."}}, "run_times": {"this_property": ["HSE06 single point with band energies (13 atoms, 30 k-points, bands at 6 k-points): 14 s on 16 vCPUs (AMD EPYC).", "r²SCAN+SOC single point with band energies (13 atoms, 48 k-points, with a search for the band edges over many further k-points): 15 s on 16 vCPUs (AMD EPYC).", "Together these used 7.7 vCPU-minutes.", "Of these, the runs added for a study of the band edges with spin–orbit coupling (methods run: r²SCAN+SOC) used 4.0 vCPU-minutes.", "A calculation may also rest on runs that weren't added for it."]}}